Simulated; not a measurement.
{"material": "P6₃/mmc VP(10-10) on Cmce Ba₂PdF₆(100)", "family": "metals on semiconductors and insulators", "design": {"substrate": "Ba2PdF6", "film": "VP", "fit": 1}, "method": "One abrupt interface between two stoichiometric slabs in vacuum, at 0 K, with the film strained to the substrate. Indices are on the axes of each space group's standard setting. Each crystal was relaxed beforehand in r²SCAN+rVV10 in VASP. The learned potential PET-MAD ranked its faces and endings, and with D3 chose the arrangement, and but for magnetic metals and some other magnets set the film's thinning and inner displacements and each slab's far face, which DFT holds as they are. r²SCAN+rVV10 in our DFT code (PAW, 480 eV, dipole correction) relaxed up to 6 Å on each side of the interface, and the same atoms of each slab alone, for up to three pairs of endings. The values are those of the pair with the highest work of separation less the cost of its two cuts, which is the potential's less what the bare slabs gain in DFT. Band edges are those of the unstrained bulk crystals in HSE06, plus any spin–orbit shift from r²SCAN in VASP, lined up by the atoms' potentials in each slab's middle, and followed to the interface along any field there.", "check_against_measurements": {"summary": "The barriers were compared with published measurements on 249 pairs, whatever face was measured and with a pair's two barriers related by its measured gap, and were 0.45 eV off for electrons and 0.53 for holes (root mean square), with the largest misses on wide gaps. Their differences between two substrates under one metal beat predicting none, though for electrons only narrowly without the gaps of over 5 eV, but those between two metals on one substrate didn't: they were 0.44 eV off against 0.38, though 70% of those measured at 0.2 eV or more had the right sign. The works were compared with those of 62 pairs, mostly from liquid drops on ceramics or glass and then raised by 28% (the median by which the solid metals' calculated surface energies exceed their liquids' measured surface tensions), and were 0.76 J/m² too high on average, most of all on nitrides, SiC and diamond, and their differences were worse than predicting none (1.04 against 0.54 J/m²). The dipole is unchecked. Where two metals' barriers were calculated to differ by 0.65 eV or more, the measured difference was typically a third of that, so a ranking of metals is the calculation's, and may not hold in real contacts. The 25 electron barriers that were calculated at 0.6 eV or less, with 1.5 eV or more for holes, were 0.5 eV too low on average. About a fifth of the library was added after this comparison: most of its magnets, ordered alloys and semimetals, every crystal of over 24 atoms, and those with Pr, Nd or a noble gas. Eleven electron barriers with those metals, seven of them Cr's, were then 0.77 eV off, or 0.43 without Cr on BN, which was 2.2 eV too low. Three more were stopped unfinished.", "properties": {"electron barrier": {"bar": "missed, with an error in a change of substrate of 0.63 eV, against a bar of 0.40 and 1.31 for predicting no change", "least_change_taken_as_resolved": "0.65 eV"}, "hole barrier": {"bar": "missed, with an error in a change of substrate of 0.80 eV, against a bar of 0.40 and 1.71 for predicting no change", "least_change_taken_as_resolved": "0.8 eV"}}, "failed": {"a barrier's change between two metals on one substrate": "an error of 0.44 eV, against a bar of 0.40 and 0.38 for predicting no change", "work of separation": "an error in a change of 1.04 J/m², against a bar of 0.45 and 0.54 for predicting no change"}}, "known_limit": "Against measurements of liquid metals on crystals with a gap, this method's works of separation did worse than predicting no change. They are those of ideal, clean faces, and can be many times the measured ones, above all on diamond, SiC and nitrides. Our DFT code often warns that a k-mesh, which is shifted off Γ, lacks the crystal's symmetry. For 107 bulk crystals with that warning, the HSE06 gaps were within 0.1 eV of VASP's. Its effect on the slabs is untested.", "warnings": ["Nothing tests how far the two crystals would react in time, or whether this interface could be grown. Other faces, endings or oxygen contents can give very different values."], "caution": "Some of these results are doubtful; see the notes after them.", "substrate": {"formula": "Ba2PdF6", "space_group": "Cmce", "lattice_lengths_A": [17.05, 6.141, 6.14], "face": "(100)", "cells_in_the_ending": 1, "outer_planes_before_relaxing": "F₂, Ba₂ at 1.5 Å, F₄ at 2.9 Å (the cut goes through a plane of F₄, and leaves it partly filled, with F₂)", "on_the_relaxed_bare_face": "each element's outermost atom lies at a depth of 0.0 Å for F, 1.0 Å for Ba and 3.7 Å for Pd", "hse06_gap_eV": 4.02, "r2scan_rvv10_gap_without_spin_orbit_coupling_eV": 2.19, "spin_orbit_coupling_included": true, "bare_ionisation_energy_eV": 7.14, "bare_electron_affinity_eV": 3.12}, "film": {"formula": "VP", "space_group": "P6_3/mmc", "lattice_lengths_A": [3.137, 3.137, 6.195], "face": "(10-10)", "cells_in_the_ending": 1, "outer_planes_before_relaxing": "P, V₂ at 0.9 Å, P at 1.8 Å, P at 2.7 Å", "on_the_relaxed_bare_face": "each element's outermost atom lies at a depth of 0.0 Å for P and 1.0 Å for V", "note": "The lattice lengths are the unstrained crystal's, and the bare levels the strained film's.", "bare_work_function_eV": 4.91}, "fit": "2 cells of VP(10-10) on 1 of Ba₂PdF₆(100), with [1-210] along [001], in 37.7 Å² and 94 atoms; the film is strained by −0.9% and −2.1% in the plane and +1.3% along its normal", "values": {"electron_barrier_eV": 1.1, "hole_barrier_eV": 2.93, "work_of_separation_J_per_m2": 1.11, "shortest_distance_across_A": 2.03, "interface_dipole_eV": 0.7}, "standard_errors": {}, "definitions": {"electron_barrier_eV": "The substrate's conduction edge less the Fermi level.", "hole_barrier_eV": "The Fermi level less the substrate's valence edge.", "work_of_separation_J_per_m2": "The energy to part the interface into two relaxed slabs, with the film still strained.", "shortest_distance_across_A": "The shortest distance between an atom of the substrate and one of the film.", "interface_dipole_eV": "How far joining raises the film's levels against the substrate's, from where a common vacuum level puts them."}, "search": ["the learned potential PET-MAD, with D3's dispersion, relaxed 32 placings, and has a work of separation of 1.25 J/m² for this one", "Ba₂PdF₆ ends, before relaxing and in one cell of its face, in F₂, Ba₂ at 1.5 Å, F₄ at 2.9 Å (the cut goes through a plane of F₄, and leaves it partly filled, with F₂)", "VP ends, before relaxing and in one cell of its face, in P, V₂ at 0.9 Å, P at 1.8 Å, P at 2.7 Å"], "other_endings": [], "bonding": "shortest distance across 2.03 Å (V–F, the film's atom first); contacts within 1.17 times their covalent radii and 0.7 Å of both atoms' shortest: V–F 5.3 per nm² at 2.03–2.07 Å, P–Ba 5.3 per nm² at 3.10–3.22 Å", "structure": {"cell_A": [[6.14, 0.0, 0.0], [0.0, 6.141, 0.0], [0.0, 0.0, 53.76]], "symbols": "F F Ba Ba F F F F Pd Pd F F F F Ba Ba F F F F Ba Ba F F F F Pd Pd F F F F Ba Ba F F F F Ba Ba F F F F Pd Pd F F F F Ba Ba F F P V V P P V V P P V V P P V V P P V V P P V V P P V V P P V V P P V V P P V V P", "substrate_atoms": 54, "positions_from_the_learned_potential_A": [[4.66, 4.65, 7.3], [1.49, 1.49, 7.3], [3.07, 6.14, 8.52], [0.01, 3.07, 8.52], [4.07, 4.06, 9.93], [5.14, 1.0, 9.86], [2.09, 2.08, 9.92], [1.0, 5.14, 9.86], [3.07, 3.07, 11.3], [0.0, 0.0, 11.27], [2.08, 2.09, 12.69], [0.99, 5.16, 12.69], [4.06, 4.05, 12.69], [5.15, 0.98, 12.69], [3.07, 0.0, 14.02], [0.0, 3.07, 14.02], [4.6, 1.57, 15.55], [1.53, 1.5, 15.55], [1.53, 4.57, 15.55], [4.6, 4.64, 15.55], [3.07, 3.07, 17.08], [0.0, 0.0, 17.08], [4.06, 0.98, 18.41], [5.15, 4.05, 18.41], [2.08, 5.16, 18.41], [0.99, 2.09, 18.41], [3.07, 0.0, 19.81], [0.0, 3.07, 19.81], [2.08, 5.16, 21.21], [0.99, 2.09, 21.21], [4.06, 0.98, 21.21], [5.15, 4.05, 21.21], [3.07, 3.07, 22.54], [0.0, 0.0, 22.54], [4.6, 4.64, 24.07], [1.53, 4.57, 24.07], [1.53, 1.5, 24.07], [4.6, 1.57, 24.07], [3.07, 0.0, 25.6], [0.0, 3.07, 25.6], [4.08, 4.08, 27.03], [5.19, 0.95, 26.96], [2.12, 2.1, 26.96], [1.03, 5.13, 27.04], [3.02, 3.12, 28.37], [6.07, 6.06, 28.38], [1.98, 2.12, 29.76], [0.83, 5.08, 29.89], [3.89, 4.14, 29.86], [4.94, 0.82, 29.75], [2.85, 0.09, 31.04], [5.94, 2.89, 30.82], [1.16, 1.52, 32.73], [4.26, 1.64, 32.68], [2.67, 1.05, 46.46], [1.13, 5.76, 45.36], [1.13, 2.49, 45.36], [2.67, 4.13, 44.63], [1.13, 1.05, 43.59], [2.67, 5.64, 42.73], [2.67, 2.61, 42.73], [4.2, 4.12, 41.8], [2.67, 1.05, 40.93], [1.13, 5.66, 39.99], [1.13, 2.59, 39.99], [2.67, 4.12, 39.06], [1.13, 1.05, 38.19], [2.67, 5.67, 37.24], [2.67, 2.57, 37.27], [4.2, 4.09, 36.36], [2.68, 1.1, 35.41], [1.15, 5.62, 34.7], [1.13, 2.62, 34.46], [2.65, 4.22, 33.53], [5.74, 1.05, 46.46], [4.2, 5.76, 45.36], [4.2, 2.49, 45.36], [5.74, 4.13, 44.63], [4.2, 1.05, 43.59], [5.74, 5.64, 42.73], [5.74, 2.61, 42.73], [1.13, 4.12, 41.8], [5.74, 1.05, 40.93], [4.2, 5.66, 39.99], [4.2, 2.59, 39.99], [5.74, 4.12, 39.06], [4.2, 1.05, 38.19], [5.74, 5.67, 37.24], [5.74, 2.57, 37.27], [1.14, 4.09, 36.36], [5.73, 1.09, 35.42], [4.19, 5.6, 34.7], [4.22, 2.63, 34.45], [5.74, 4.28, 33.58]], "relaxed_positions_A": [[4.66, 4.65, 7.3], [1.49, 1.49, 7.3], [3.07, 6.14, 8.52], [0.01, 3.07, 8.52], [4.07, 4.06, 9.93], [5.14, 1.0, 9.86], [2.09, 2.08, 9.92], [1.0, 5.14, 9.86], [3.07, 3.07, 11.3], [0.0, 0.0, 11.27], [2.08, 2.09, 12.69], [0.99, 5.16, 12.69], [4.06, 4.05, 12.69], [5.15, 0.98, 12.69], [3.07, 0.0, 14.02], [0.0, 3.07, 14.02], [4.6, 1.57, 15.55], [1.53, 1.5, 15.55], [1.53, 4.57, 15.55], [4.6, 4.64, 15.55], [3.07, 3.07, 17.08], [0.0, 0.0, 17.08], [4.06, 0.98, 18.41], [5.15, 4.05, 18.41], [2.08, 5.16, 18.41], [0.99, 2.09, 18.41], [3.07, 0.0, 19.81], [0.0, 3.07, 19.81], [2.08, 5.16, 21.21], [0.99, 2.09, 21.21], [4.06, 0.98, 21.21], [5.15, 4.05, 21.21], [3.07, 3.07, 22.54], [0.0, 0.0, 22.54], [4.6, 4.64, 24.07], [1.53, 4.57, 24.07], [1.53, 1.5, 24.07], [4.6, 1.57, 24.07], [3.07, 0.0, 25.6], [0.0, 3.07, 25.6], [4.12, 4.11, 27.01], [5.23, 0.92, 26.88], [2.15, 2.13, 26.89], [1.08, 5.09, 27.03], [3.04, 3.13, 28.36], [6.08, 6.03, 28.36], [1.96, 2.11, 29.73], [0.8, 5.04, 29.92], [3.9, 4.13, 29.89], [4.88, 0.81, 29.71], [2.83, 0.08, 31.03], [5.92, 2.83, 30.84], [1.15, 1.44, 32.77], [4.25, 1.6, 32.7], [2.67, 1.08, 46.48], [1.13, 5.79, 45.38], [1.13, 2.52, 45.38], [2.66, 4.15, 44.65], [1.13, 1.08, 43.61], [2.66, 5.67, 42.75], [2.67, 2.64, 42.75], [4.2, 4.15, 41.82], [2.67, 1.08, 40.95], [1.13, 5.69, 40.01], [1.13, 2.62, 40.01], [2.67, 4.15, 39.08], [1.13, 1.08, 38.2], [2.67, 5.7, 37.25], [2.66, 2.61, 37.25], [4.2, 4.13, 36.35], [2.68, 1.1, 35.42], [1.14, 5.65, 34.63], [1.13, 2.63, 34.47], [2.65, 4.2, 33.53], [5.74, 1.08, 46.48], [4.2, 5.79, 45.38], [4.2, 2.52, 45.38], [5.73, 4.15, 44.65], [4.2, 1.08, 43.61], [5.73, 5.67, 42.75], [5.74, 2.64, 42.75], [1.13, 4.15, 41.82], [5.74, 1.08, 40.95], [4.2, 5.69, 40.01], [4.2, 2.62, 40.01], [5.74, 4.15, 39.08], [4.2, 1.08, 38.2], [5.74, 5.7, 37.25], [5.74, 2.61, 37.25], [1.13, 4.14, 36.34], [5.72, 1.09, 35.42], [4.19, 5.62, 34.65], [4.21, 2.63, 34.45], [5.74, 4.27, 33.57]], "largest_force_eV_per_A": 0.027}, "notes_on_the_results": {"warnings": ["Ba₂PdF₆'s bare levels, and so the dipole, are those of its partly filled plane, and may be far from a real surface's. So may the line-up, where the crystals hardly bond.", "The joined cell has rearranged, moving an atom of F in Ba₂PdF₆ by 3.1 Å, and another search could end elsewhere.", "Alone, the slab of Ba₂PdF₆ has rearranged, moving an atom of F by 2.6 Å. Its bare levels are that slab's, and the work is measured against it."]}, "run_times": ["structure search with the learned potential PET-MAD and D3 (94 atoms): 137 s on 16 vCPUs (Intel Xeon).", "r²SCAN+rVV10 potentials and edges of a bulk crystal in our DFT code (18 atoms): 8 s on 16 vCPUs (AMD EPYC).", "HSE06 band edges of a bulk crystal in our DFT code (18 atoms): 13 s on 16 vCPUs (AMD EPYC).", "r²SCAN+rVV10 relaxation of a slab in our DFT code, 3 runs (40 to 94 atoms): 89 to 480 s each on 16 vCPUs (Intel Xeon).", "r²SCAN+rVV10 single point of a slab in our DFT code, 3 runs (40 to 94 atoms): 36 to 450 s each on 16 vCPUs (Intel Xeon)."]}